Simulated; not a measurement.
{"property": "ideal tensile strength", "host": "RuSi", "host_structure": "B2", "load": "tension along [2 2 1]", "series": ["Ideal strengths of B2 RuSi", "The ideal strength of B2 crystals in tension along [2 2 1]"], "definition": "The crystal is stretched along [2 2 1], which is z, with its atoms and the other five stresses relaxed. The x axis is along [1 -1 0]. The ideal strength is the first peak of the true stress against the engineering strain, along a path that keeps the cell's periodicity and the symmetry that the load leaves. It is an upper bound for a crystal with no defects, and real ones usually fail far below it.", "method": "r²SCAN, PBEsol and RPBE each relaxed the crystal and followed its own path, in VASP 6.6.1 (a patched build), in a cell of 2 atoms with 6,750 k-points and Methfessel–Paxton smearing of 0.2 eV. All values are from plane waves to 600 eV and the PAW datasets Ru_sv_GW and Si. Stresses were corrected for the basis's Pulay stress. An optimiser of ours relaxed whatever the load's symmetry leaves free, until what was left should change the stress by about 1% or 0.02 GPa, though a point, even the peak, can be some 6% high where the crystal is about to give way. The highest point was then nudged, within that symmetry, and relaxed again more tightly. A fall of under 2% or 0.12 GPa isn't counted as a peak. The peak is the highest calculated point, so its strain can be off by half a step, and its stress can be about 2% low. The runs had no spin, and at the highest stress a start from parallel moments found no lower state. r²SCAN's path was tested near its highest stress, and further back if it was unstable there. The test took the phonons by finite displacements (Phonopy), at the 16 wavevectors of a supercell of 32 atoms with 162 k-points, and long waves in every direction from the elastic constants under that stress. It misses instabilities at other wavevectors, and any that has healed by that strain. Wavevectors are in the conventional cell's reciprocal vectors. A long wave's stiffness isn't given where a phonon at Γ is imaginary. There is no spin–orbit coupling, zero-point motion or temperature.", "known_errors": "On the cases calculated so far, the main method missed its check against published measurements, most of them taken from abstracts or at second hand: the limit in tension should be at least the strength of the best whiskers, nanowires and sheets, and was 2.4 times that at the median of 31 axes. But it was over 10% below in 5, mostly fcc metals along [1 1 0], whose measurements are themselves doubtful. Over all, the order was right in 84% of the pairs whose measurements differ by over 30%. In a sample of cases, a finer k-mesh with less smearing moved most peaks by under 1%, but several metals' by up to 7%. Where a curve pauses, the mesh can also decide whether that pause counts as the first peak, and so change the value severalfold. Single points in a second code, our DFT code, on the same structures gave most peak stresses within 2%, and all over 1 GPa within 6%. A metal's first slope is less certain than its peak. ", "peak_stress_GPa": {"r2SCAN": 22.7, "PBEsol": 23.3, "RPBE": 19.5}, "agreement": "The methods span 3.8 GPa, or 17% of their mean size.", "strain_at_the_peak_percent": {"r2SCAN": 22.5, "PBEsol": 25.0, "RPBE": 25.0}, "how_the_path_ends": {"r2SCAN, PBEsol and RPBE": "The stress passes through a smooth peak."}, "earlier_instability": "In r²SCAN the path becomes unstable at about 7.4% strain and 14.9 GPa, which is 66% of its highest stress, by a soft phonon at Γ. Beyond that the crystal would leave this path. It may fail there, or turn into a less symmetric form that carries more, which wasn't followed.", "peak_stress_over_modulus_under_this_load_r2SCAN": 0.103, "unstrained_crystal": {"space_group": "Pm-3m (221)", "conventional_cell_to_which_the_indices_refer": {"r2SCAN": {"a_ang": 2.913}, "PBEsol": {"a_ang": 2.911}, "RPBE": {"a_ang": 2.948}}, "modulus_under_this_load_from_the_elastic_constants_r2SCAN_GPa": 221, "the_same_from_a_parabola_through_the_path's_first_three_points_r2SCAN_GPa": 213, "structure_r2SCAN": {"cell_ang": [[2.06, 0.687, 1.942], [-2.06, 0.687, 1.942], [0.0, -2.747, 0.971]], "atoms_ang": ["Ru 0.000 0.000 0.000", "Si 0.000 -0.687 2.428"]}}, "path_r2SCAN": {"columns": ["strain_percent", "stress_GPa", "energy_meV_per_atom", "volume_change_percent", "strain_along_x_percent", "strain_along_y_percent", "the_Ru–Si_bond_that_stretches_most_ang"], "rows": ["0.0 | 0.0 | 0.0 | 0.0 | 0.0 | 0.0 | 2.523", "1.0 | 2.17 | 0.8 | 0.3 | -0.5 | -0.2 | 2.547", "2.5 | 5.6 | 5.2 | 0.8 | -1.1 | -0.5 | 2.583", "5.0 | 10.8 | 20.8 | 1.8 | -2.0 | -1.0 | 2.646", "7.5 | 15.1 | 45.0 | 3.0 | -2.7 | -1.6 | 2.71", "10.0 | 18.5 | 76.0 | 4.1 | -3.3 | -2.1 | 2.775", "12.5 | 20.6 | 111.6 | 5.3 | -3.9 | -2.6 | 2.841", "15.0 | 21.9 | 149.8 | 6.4 | -4.3 | -3.3 | 2.908", "17.5 | 22.5 | 189.3 | 7.5 | -4.9 | -3.8 | 2.975", "20.0 | 22.7 | 229.0 | 8.6 | -5.4 | -4.4 | 3.043", "22.5 | 22.7 | 268.4 | 9.7 | -5.9 | -4.9 | 3.111", "25.0 | 22.6 | 307.3 | 10.8 | -6.4 | -5.4 | 3.179", "27.5 | 22.3 | 345.4 | 11.8 | -6.8 | -6.0 | 3.248", "30.0 | 21.9 | 382.5 | 12.7 | -7.3 | -6.5 | 3.315"]}, "tests_of_stability_r2SCAN": {"columns": ["strain_percent", "lowest_phonon", "stiffness_of_the_softest_long_wave_GPa"], "rows": ["5.0 | 2.91 THz at q = (0, 0.5, 0.5) | 70.8", "7.5 | 0.83i THz at Γ | –", "10.0 | 3.03i THz at Γ | –", "15.0 | 4.34i THz at Γ | –"]}, "path_PBEsol_strain_percent_and_stress_GPa": "0.0 -0.03; 1.0 2.22; 2.5 5.69; 5.0 10.9; 7.5 15.2; 10.0 18.4; 12.5 20.6; 15.0 22.0; 17.5 22.7; 20.0 23.1; 22.5 23.2; 25.0 23.3; 27.5 23.2; 30.0 22.9; 32.5 22.7", "path_RPBE_strain_percent_and_stress_GPa": "0.0 0.01; 1.0 1.9; 2.5 4.75; 5.0 9.06; 7.5 12.7; 10.0 15.4; 12.5 17.2; 15.0 18.3; 17.5 18.9; 20.0 19.3; 22.5 19.4; 25.0 19.5; 27.5 19.5; 30.0 19.5; 32.5 19.4; 35.0 19.2; 37.5 19.0", "at_the_highest_stress_r2SCAN": {"space_group": "C2/m (12)", "stresses_xx_yy_zz_yz_xz_xy_GPa_tension_positive": [0.0, 0.01, 22.7, 0.0, 0.0, 0.0], "bonds_in_the_cell_with_their_lengths_unstrained_and_here_ang": ["2 Ru–Si: 2.52 to 3.11", "2 Ru–Ru: 2.91 to 3.09", "2 Si–Si: 2.91 to 3.09", "1 Ru–Ru: 2.91 to 2.99", "1 Si–Si: 2.91 to 2.99", "2 Ru–Si: 2.52 to 2.52", "4 Ru–Si: 2.52 to 2.45"], "structure": {"cell_ang": [[1.939, 0.653, 2.311], [-1.939, 0.653, 2.311], [0.0, -2.612, 1.461]], "atoms_ang": ["Ru 0.000 0.000 0.000", "Si 0.000 -0.653 3.042"]}}, "run_times": ["r²SCAN relaxation of the crystal, in VASP (2 atoms): 210 s on 16 vCPUs (AMD EPYC).", "r²SCAN relaxations along the path, in VASP, 3 runs (2 atoms): 267 to 1,369 s each on 16 vCPUs (AMD EPYC).", "r²SCAN single point at the peak, and a trial of moments, in VASP (2 atoms): 308 s on 16 vCPUs (AMD EPYC).", "r²SCAN phonons and stiffness of the unstrained crystal, in VASP (32 atoms): 1,200 s on 32 vCPUs (AMD EPYC).", "r²SCAN phonons and stiffness of the strained crystal, in VASP, 4 runs (32 atoms): 4,052 to 6,061 s each on 32 vCPUs (AMD EPYC, Intel Xeon).", "PBEsol relaxation of the crystal, in VASP (2 atoms): 18 s on 16 vCPUs (AMD EPYC).", "PBEsol relaxations along the path, in VASP (2 atoms): 1,301 s on 16 vCPUs (AMD EPYC).", "RPBE relaxation of the crystal, in VASP (2 atoms): 32 s on 16 vCPUs (AMD EPYC).", "RPBE relaxations along the path, in VASP (2 atoms): 877 s on 16 vCPUs (AMD EPYC)."]}